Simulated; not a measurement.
{"formula": "Y4GeTe4", "space_group": "C2/m", "property": "plasma frequency and Fermi velocity", "method": {"name": "r²SCAN+rVV10", "program": "The DFT code and BoltzTraP2 26.3.1", "known_error": "In our tests on 28 metals, its plasma frequencies missed the measured ones by 13% in the median and were mostly too high, most of all in the magnets Fe and FeSn, at 1.7 and 2.6 times the measured."}, "caution": "Some of these results are doubtful; see the notes after them.", "structure": {"cell": {"a": 14.326, "b": 4.29, "c": 10.53, "beta": 120.02}, "sites": [["Y", "4i", 0.1922, 0, 0.2917], ["Y", "4i", 0.4102, 0, 0.0944], ["Ge", "2a", 0, 0, 0], ["Te", "4i", 0.1945, 0, 0.7979], ["Te", "4i", 0.3987, 0, 0.5952]], "relaxed_in": "r²SCAN+rVV10", "starting_structure": "a guess, made by putting other elements into another crystal's structure, and relaxing or resizing it with learned potentials"}, "values": {"plasma_frequency_eV": null, "rms_fermi_velocity_1e5_m_per_s": null, "resistivity_times_mean_free_path_1e-16_ohm_m2": null}, "ground_state": {"method": "r²SCAN+rVV10", "program": "dft", "energy_above_hull_meV_per_atom": 0, "magnetic_order": "none"}, "notes_on_the_results": {"notes": ["BoltzTraP2 interpolated the bands from 1528 irreducible k-points. The sums over the Fermi surface are at 300 K, without spin–orbit coupling. The plasma frequency is Drude's, unscreened. All electrons are taken to have one mean free path λ, which isn't calculated. Correlations that make electrons heavier are left out. The figures below failed a check, so they are only a guide, and aren't given as values.", "The plasma frequency is 0.28 eV along b and 0.21 across that direction, with a root mean square of 0.23. The root-mean-square velocity is 2.53 × 10⁵ m/s. On their own k-mesh, these sums have 0.010 states per eV and atom at the Fermi level.", "The resistivity times λ is 1800 × 10⁻¹⁶ Ω m² along b, 2800 at 22° from [101] and 2900 at 2° from [10−1], with a harmonic mean of 2400. A product of over 999 isn't given as a value, since it is only rough, and the k-mesh's noise can make it far too low.", "With under 0.02 states per eV and atom at the Fermi level the sums are unsure, since the k-meshes may miss or misjudge such small pockets of carriers. The valence and conduction bands overlap by next to nothing, if at all, so the number of carriers depends strongly on the temperature.", "The remaining notes are on the crystal's structure and ground state.", "The ground state's bands, in r²SCAN+rVV10, touch or overlap only slightly, and that functional can close a real gap."]}, "run_times": {"this_property": ["r²SCAN+rVV10 single point with band energies, 7 runs (9 atoms, 180 k-points): from 12 s (bands at 85 k-points) to 91 s (bands at 1,528 k-points) on 16 vCPUs (AMD EPYC), summing to 3.3 min.", "BoltzTraP2, band interpolation and Boltzmann transport, 4 runs (9 atoms, 4 bands): from 2 s (198 irreducible k-points) to 8 s (1,528 irreducible k-points) on 4 vCPUs (AMD EPYC), summing to 16 s.", "Together these used 54 vCPU-minutes."]}}